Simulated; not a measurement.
{"material": "Pmn2₁ Ag₃PSe₄(010) on I-42d CuGaSe₂(101)", "family": "junctions of semiconductors and insulators", "design": {"substrate": "CuGaSe2", "film": "Ag3PSe4", "fit": 1}, "method": "One abrupt interface between two stoichiometric slabs in vacuum, at 0 K, with the film strained to the substrate. Indices are on the axes of each space group's standard setting. Each crystal was relaxed beforehand in r²SCAN+rVV10 in VASP. The learned potential PET-MAD ranked its faces and endings, and with D3 chose the arrangement, and but for magnetic metals and some other magnets set the film's thinning and inner displacements and each slab's far face, which DFT holds as they are. r²SCAN+rVV10 in our DFT code (PAW, 480 eV, dipole correction) relaxed up to 6 Å on each side of the interface, and the same atoms of each slab alone, for up to three pairs of endings. The values are those of the pair with the highest work of separation less the cost of its two cuts, which is the potential's less what the bare slabs gain in DFT. Band edges are those of the unstrained bulk crystals in HSE06, plus any spin–orbit shift from r²SCAN in VASP, lined up by the atoms' potentials in each slab's middle, and followed to the interface along any field there.", "check_against_measurements": {"summary": "The valence offsets were compared with published measurements on 103 pairs, whatever face was measured, and the conduction offsets on 40, many of them derived from measured gaps. They were 0.91 and 0.93 eV off (root mean square). Half of the valence offsets were within 0.38 eV, but 19 missed by over 1 eV, and the worst by 3.9 eV. Sorted afterwards, those with a face that is said to be made neutral by a partly filled plane, or with a warning of a field, did no better than predicting no change, and those with a gap of over 6 eV were about 1.2 eV off. The work and the dipole are unchecked. About a fifth of the library was added after this comparison: most of its magnets, ordered alloys and semimetals, every crystal of over 24 atoms, and those with Pr, Nd or a noble gas.", "properties": {"valence offset": {"bar": "missed, with a mean error in a change of 0.92 eV, against a bar of 0.35 and 1.76 for predicting no change", "least_change_taken_as_resolved": "0.95 eV"}, "conduction offset": {"bar": "missed, with a mean error in a change of 0.70 eV, against a bar of 0.35 and 1.42 for predicting no change", "least_change_taken_as_resolved": "0.95 eV"}}}, "known_limit": "Our DFT code often warns that a k-mesh, which is shifted off Γ, lacks the crystal's symmetry. For 107 bulk crystals with that warning, the HSE06 gaps were within 0.1 eV of VASP's. Its effect on the slabs is untested.", "warnings": ["Nothing tests how far the two crystals would react in time, or whether this interface could be grown. Other faces, endings or oxygen contents can give very different values."], "caution": "Some of these results are doubtful; see the notes after them.", "substrate": {"formula": "CuGaSe2", "space_group": "I-42d", "lattice_lengths_A": [5.594, 5.594, 11.04], "face": "(101)", "cells_in_the_ending": 1, "outer_planes_before_relaxing": "Cu, Se at 0.6 Å, Cu at 1.2 Å, Se at 1.9 Å", "on_the_relaxed_bare_face": "each element's outermost atom lies at a depth of 0.0 Å for Se, 0.6 Å for Cu and 2.1 Å for Ga", "hse06_gap_eV": 1.36, "r2scan_rvv10_gap_without_spin_orbit_coupling_eV": 0.59, "spin_orbit_coupling_included": true, "bare_ionisation_energy_eV": 5.54, "bare_electron_affinity_eV": 4.18}, "film": {"formula": "Ag3PSe4", "space_group": "Pmn2_1", "lattice_lengths_A": [7.972, 7.166, 6.817], "face": "(010)", "cells_in_the_ending": 1, "outer_planes_before_relaxing": "Se₂, Ag₂ at 0.3 Å, PSe at 1.1 Å, Ag at 1.4 Å", "on_the_relaxed_bare_face": "each element's outermost atom lies at a depth of 0.0 Å for Se, 1.1 Å for Ag and 1.2 Å for P", "note": "The lattice lengths are the unstrained crystal's, and the bare levels the strained film's.", "hse06_gap_eV": 1.33, "r2scan_rvv10_gap_without_spin_orbit_coupling_eV": 0.7, "spin_orbit_coupling_included": true, "bare_ionisation_energy_eV": 5.78, "bare_electron_affinity_eV": 4.46}, "fit": "2 cells of Ag₃PSe₄(010) on 3 of CuGaSe₂(101), with [001] along [11-1], in 103.9 Å² and 248 atoms; the film is strained by −0.3% and −4.1% in the plane and +2.6% along its normal", "values": {"valence_offset_eV": -0.53, "conduction_offset_eV": -0.57, "work_of_separation_J_per_m2": 0.26, "shortest_distance_across_A": 2.3, "interface_dipole_eV": -0.29, "alignment": "staggered (type II), with the lower conduction edge in Ag₃PSe₄ and the higher valence edge in CuGaSe₂"}, "standard_errors": {"work_of_separation_J_per_m2": 0.01, "valence_offset_eV": 0.16, "conduction_offset_eV": 0.16, "interface_dipole_eV": 0.11, "shortest_distance_across_A": 0.21}, "definitions": {"valence_offset_eV": "The film's valence edge less the substrate's.", "conduction_offset_eV": "The film's conduction edge less the substrate's.", "work_of_separation_J_per_m2": "The energy to part the interface into two relaxed slabs, with the film still strained.", "shortest_distance_across_A": "The shortest distance between an atom of the substrate and one of the film.", "interface_dipole_eV": "How far joining raises the film's levels against the substrate's, from where a common vacuum level puts them.", "standard_errors": "Rough allowances for tied endings, a field in a slab, charge in r²SCAN's bands or a semimetal's gap on the k-mesh. They aren't statistical, and leave out the method's own error."}, "search": ["the learned potential PET-MAD, with D3's dispersion, relaxed 32 placings of 2 pairs of endings, and has a work of separation of 0.30 J/m² for this one", "CuGaSe₂ ends, before relaxing and in one cell of its face, in Cu, Se at 0.6 Å, Cu at 1.2 Å, Se at 1.9 Å", "Ag₃PSe₄ ends, before relaxing and in one cell of its face, in Se₂, Ag₂ at 0.3 Å, PSe at 1.1 Å, Ag at 1.4 Å"], "other_endings": ["in the same DFT with CuGaSe₂ ending in Se, Ga at 0.6 Å, Se at 1.3 Å, Ga at 1.9 Å, which ranks 0.02 J/m² behind: valence offset −0.20 eV, conduction offset −0.24 eV, dipole −0.07 eV and work of separation 0.25 J/m², with a bare ionisation energy of 5.65 eV for CuGaSe₂ and Ag–Se nearest across (its joined cell's furthest atom, of Ga, moved 0.84 Å; less sure, for a slab that may have changed form)", "another pair of endings ties with the first, in this ranking or in the potential's alone, so its values could have come first"], "bonding": "shortest distance across 2.30 Å (Se–Cu, the film's atom first); contacts within 1.17 times their covalent radii and 0.7 Å of both atoms' shortest: Se–Cu 3.9 per nm² at 2.30–2.80 Å, Ag–Se 1.0 per nm² at 2.77 Å, Ag–Cu 1.0 per nm² at 2.97 Å", "structure": {"cell_A": [[-2.797, 6.188, 0.0], [-13.986, -6.188, 0.0], [0.0, 0.0, 67.2]], "symbols": "Se Ga Se Ga Se Cu Se Cu Se Ga Se Ga Se Cu Se Cu Se Ga Se Ga Se Cu Se Cu Se Ga Se Ga Se Cu Se Cu Se Ga Se Ga Se Cu Se Cu Se Ga Se Ga Se Cu Se Cu Se Ga Se Ga Se Cu Se Cu Se Ga Se Ga Se Cu Se Cu Se Ga Se Ga Se Cu Se Cu Se Ga Se Ga Se Cu Se Cu Se Ga Se Ga Se Cu Se Cu Se Ga Se Ga Se Cu Se Cu Se Ga Se Ga Se Cu Se Cu Se Ga Se Ga Se Cu Se Cu Se Ga Se Ga Se Cu Se Cu Se Se Ag Ag Se P Ag Se Se Ag P Se Ag Ag Se Se Se Se Ag Ag Se P Ag Se Se Ag P Se Ag Ag Se Se Se Se Ag Ag Se P Ag Se Se Ag P Se Ag Ag Se Se Se Se Ag Ag Se P Ag Se Se Ag P Se Ag Ag Se Se Se Se Ag Ag Se P Ag Se Se Ag P Se Ag Ag Se Se Se Se Ag Ag Se P Ag Se Se Ag P Se Ag Ag Se Se Se Se Ag Ag Se P Ag Se Se Ag P Se Ag Ag Se Se Se Se Ag Ag Se P Ag Se Se Ag P Se Ag Ag Se Se", "substrate_atoms": 120, "positions_from_the_learned_potential_A": [[-4.18, -0.88, 6.98], [-8.78, 0.84, 8.17], [-9.87, 2.91, 7.99], [-5.61, -1.53, 8.77], [-6.91, 0.42, 9.55], [-5.48, 2.34, 9.99], [-6.99, 4.11, 10.68], [-2.83, -0.21, 11.3], [-9.8, 1.67, 11.92], [-8.39, 3.53, 12.56], [-4.22, 5.39, 13.18], [-5.59, 1.06, 13.81], [-6.99, 2.94, 14.45], [-5.59, 4.79, 15.05], [-9.77, 0.47, 15.68], [-8.39, 2.33, 16.3], [-4.2, 4.18, 16.9], [-5.59, -0.13, 17.55], [-7.01, 1.73, 18.17], [-5.59, 3.59, 18.8], [-4.2, -0.72, 19.44], [-8.39, 1.13, 20.04], [-9.77, 2.99, 20.67], [-5.59, -1.33, 21.29], [-6.99, 0.52, 21.9], [-5.59, 2.4, 22.54], [-7.01, 4.26, 23.16], [-2.8, -0.07, 23.79], [-9.79, 1.81, 24.43], [-8.39, 3.66, 25.03], [-4.17, 5.52, 25.66], [-5.64, 1.21, 26.24], [-7.02, 3.06, 26.86], [-5.58, 4.88, 27.52], [-9.84, 0.62, 28.33], [-8.39, 2.57, 28.8], [-3.93, 4.42, 29.25], [-11.44, 0.1, 30.08], [-6.91, 2.17, 30.58], [-4.98, 3.38, 31.0], [-15.37, -0.88, 6.98], [-3.19, 0.84, 8.17], [-4.28, 2.91, 7.99], [-2.81, 4.66, 8.77], [-1.31, 0.42, 9.55], [-13.87, -3.85, 9.99], [-15.38, -2.08, 10.68], [-14.02, -0.21, 11.3], [-4.2, 1.67, 11.92], [-2.8, 3.53, 12.56], [-12.61, -0.8, 13.18], [-13.99, -5.12, 13.81], [-1.4, 2.94, 14.45], [-13.99, -1.4, 15.05], [-4.17, 0.47, 15.68], [-2.8, 2.33, 16.3], [-12.59, -2.01, 16.9], [-2.8, 6.06, 17.55], [-1.42, 1.73, 18.17], [-13.99, -2.6, 18.8], [-15.38, -0.72, 19.44], [-2.8, 1.13, 20.04], [-4.17, 2.99, 20.67], [-2.8, 4.86, 21.29], [-1.4, 0.52, 21.9], [-13.99, -3.79, 22.54], [-15.41, -1.93, 23.16], [-13.99, -0.07, 23.79], [-4.2, 1.81, 24.43], [-2.8, 3.66, 25.03], [-12.57, -0.67, 25.66], [-13.96, -5.04, 26.28], [-15.34, -3.17, 26.81], [-13.95, -1.34, 27.52], [-4.21, 0.57, 28.03], [-2.72, 2.37, 28.71], [-12.62, -1.93, 29.46], [-5.95, 0.32, 29.56], [-1.87, 1.4, 30.68], [-14.21, -3.18, 30.6], [-9.77, -0.88, 6.98], [-14.38, 0.84, 8.17], [-12.67, -3.27, 7.99], [-11.2, -1.53, 8.77], [-12.5, 0.42, 9.55], [-11.08, 2.34, 9.99], [-9.79, -2.08, 10.68], [-8.42, -0.21, 11.3], [-12.59, -4.52, 11.92], [-11.19, -2.66, 12.56], [-7.01, -0.8, 13.18], [-11.19, 1.06, 13.81], [-9.79, -3.25, 14.45], [-8.39, -1.4, 15.05], [-15.36, 0.47, 15.68], [-11.19, -3.86, 16.3], [-6.99, -2.01, 16.9], [-11.19, -0.13, 17.55], [-12.61, 1.73, 18.17], [-8.39, -2.6, 18.8], [-9.79, -0.72, 19.44], [-13.99, 1.13, 20.04], [-12.57, -3.19, 20.67], [-11.19, -1.33, 21.29], [-12.59, 0.52, 21.9], [-11.19, 2.4, 22.54], [-9.81, -1.93, 23.16], [-8.39, -0.07, 23.79], [-12.59, -4.38, 24.43], [-11.19, -2.53, 25.03], [-6.97, -0.67, 25.66], [-11.14, 1.18, 26.36], [-9.74, -3.09, 26.88], [-8.4, -1.2, 27.6], [-15.23, 0.64, 28.04], [-11.05, -3.7, 28.81], [-7.03, -1.78, 29.56], [-14.13, -5.74, 29.55], [-10.0, -4.31, 30.81], [-8.34, -2.72, 31.32], [-10.17, -3.85, 60.22], [-6.4, -2.22, 60.21], [-10.75, -1.66, 59.06], [-7.67, -0.33, 59.07], [-13.39, -1.02, 59.09], [-14.31, 1.01, 59.04], [-8.23, -3.2, 58.53], [-9.84, 0.47, 57.98], [-11.92, -4.24, 57.03], [-13.11, -1.68, 56.57], [-9.44, -0.47, 56.01], [-8.51, -2.5, 56.03], [-12.79, 1.55, 55.3], [-8.72, 3.34, 55.3], [-11.33, -0.58, 54.89], [-8.1, 0.86, 54.87], [-10.21, -3.77, 52.76], [-6.44, -2.13, 52.74], [-10.82, -1.29, 52.34], [-7.88, 0.0, 52.33], [-13.4, -0.93, 51.58], [-11.54, -5.1, 51.56], [-8.23, -3.22, 51.17], [-9.85, 0.47, 50.69], [-11.96, -4.17, 49.58], [-13.12, -1.67, 49.11], [-9.44, -0.46, 48.71], [-8.51, -2.48, 48.7], [-12.79, 1.55, 47.94], [-8.72, 3.34, 47.94], [-11.33, -0.58, 47.54], [-8.1, 0.86, 47.52], [-10.21, -3.77, 45.4], [-6.44, -2.13, 45.39], [-10.82, -1.29, 44.98], [-7.88, 0.0, 44.98], [-13.4, -0.93, 44.22], [-11.54, -5.1, 44.21], [-8.23, -3.22, 43.82], [-9.85, 0.47, 43.34], [-11.96, -4.17, 42.23], [-13.12, -1.67, 41.75], [-9.44, -0.46, 41.36], [-8.51, -2.48, 41.35], [-12.79, 1.55, 40.59], [-8.72, 3.34, 40.59], [-11.33, -0.58, 40.18], [-8.1, 0.86, 40.16], [-10.21, -3.77, 38.05], [-6.44, -2.13, 38.03], [-10.82, -1.29, 37.63], [-7.88, 0.0, 37.62], [-13.41, -0.92, 36.86], [-11.55, -5.09, 36.89], [-8.13, -3.37, 36.4], [-9.85, 0.3, 35.88], [-11.85, -3.98, 34.97], [-13.26, -1.59, 34.37], [-9.49, -0.67, 33.89], [-8.48, -2.69, 33.81], [-12.77, 1.15, 33.53], [-8.63, 2.94, 33.64], [-11.35, -0.88, 32.65], [-8.2, 0.64, 32.59], [-3.18, -0.76, 60.22], [-13.4, -5.31, 60.21], [-3.76, 1.43, 59.06], [-14.66, -3.42, 59.07], [-6.4, 2.08, 59.09], [-7.32, 4.1, 59.04], [-1.23, -0.1, 58.53], [-2.85, 3.57, 57.98], [-4.93, -1.14, 57.03], [-6.11, 1.42, 56.57], [-2.44, 2.62, 56.01], [-1.52, 0.6, 56.03], [-5.79, 4.65, 55.3], [-15.71, 0.25, 55.3], [-4.34, 2.51, 54.89], [-15.1, -2.23, 54.87], [-3.21, -0.68, 52.76], [-13.43, -5.23, 52.74], [-3.83, 1.81, 52.34], [-14.87, -3.09, 52.33], [-6.41, 2.16, 51.58], [-4.55, -2.01, 51.56], [-1.23, -0.13, 51.17], [-2.85, 3.57, 50.69], [-4.96, -1.08, 49.58], [-6.13, 1.42, 49.11], [-2.45, 2.63, 48.71], [-1.52, 0.61, 48.7], [-5.79, 4.65, 47.94], [-15.71, 0.25, 47.94], [-4.34, 2.51, 47.54], [-15.1, -2.23, 47.52], [-3.21, -0.68, 45.4], [-13.43, -5.23, 45.39], [-3.83, 1.81, 44.98], [-14.87, -3.09, 44.98], [-6.41, 2.16, 44.22], [-4.55, -2.01, 44.21], [-1.23, -0.13, 43.82], [-2.85, 3.57, 43.34], [-4.96, -1.08, 42.23], [-6.13, 1.42, 41.75], [-2.45, 2.63, 41.36], [-1.52, 0.61, 41.35], [-5.79, 4.65, 40.59], [-15.71, 0.25, 40.59], [-4.34, 2.51, 40.18], [-15.1, -2.23, 40.16], [-3.21, -0.68, 38.05], [-13.43, -5.23, 38.03], [-3.83, 1.81, 37.63], [-14.87, -3.09, 37.62], [-6.4, 2.15, 36.89], [-7.34, 4.17, 36.88], [-1.28, -0.02, 36.41], [-2.84, 3.64, 35.96], [-4.99, -1.14, 34.87], [-6.5, 1.16, 34.49], [-2.47, 2.74, 33.96], [-1.44, 0.75, 33.95], [-5.53, 4.66, 33.68], [-15.6, 0.27, 33.63], [-4.49, 2.4, 33.02], [-15.21, -2.04, 32.67]], "relaxed_positions_A": [[-4.18, -0.88, 6.98], [-8.78, 0.84, 8.17], [-9.87, 2.91, 7.99], [-5.61, -1.53, 8.77], [-6.91, 0.42, 9.55], [-5.48, 2.34, 9.99], [-6.99, 4.11, 10.68], [-2.83, -0.21, 11.3], [-9.8, 1.67, 11.92], [-8.39, 3.53, 12.56], [-4.22, 5.39, 13.18], [-5.59, 1.06, 13.81], [-6.99, 2.94, 14.45], [-5.59, 4.79, 15.05], [-9.77, 0.47, 15.68], [-8.39, 2.33, 16.3], [-4.2, 4.18, 16.9], [-5.59, -0.13, 17.55], [-7.01, 1.73, 18.17], [-5.59, 3.59, 18.8], [-4.2, -0.72, 19.44], [-8.39, 1.13, 20.04], [-9.77, 2.99, 20.67], [-5.59, -1.33, 21.29], [-6.99, 0.52, 21.9], [-5.59, 2.4, 22.54], [-7.01, 4.26, 23.16], [-2.8, -0.07, 23.79], [-9.79, 1.81, 24.43], [-8.39, 3.66, 25.03], [-4.17, 5.52, 25.66], [-5.63, 1.2, 26.24], [-7.02, 3.04, 26.86], [-5.58, 4.86, 27.52], [-9.85, 0.63, 28.31], [-8.39, 2.55, 28.8], [-3.94, 4.36, 29.24], [-11.43, 0.09, 30.06], [-6.91, 2.14, 30.59], [-5.02, 3.39, 31.01], [-15.37, -0.88, 6.98], [-3.19, 0.84, 8.17], [-4.28, 2.91, 7.99], [-2.81, 4.66, 8.77], [-1.31, 0.42, 9.55], [-13.87, -3.85, 9.99], [-15.38, -2.08, 10.68], [-14.02, -0.21, 11.3], [-4.2, 1.67, 11.92], [-2.8, 3.53, 12.56], [-12.61, -0.8, 13.18], [-13.99, -5.12, 13.81], [-1.4, 2.94, 14.45], [-13.99, -1.4, 15.05], [-4.17, 0.47, 15.68], [-2.8, 2.33, 16.3], [-12.59, -2.01, 16.9], [-2.8, 6.06, 17.55], [-1.42, 1.73, 18.17], [-13.99, -2.6, 18.8], [-15.38, -0.72, 19.44], [-2.8, 1.13, 20.04], [-4.17, 2.99, 20.67], [-2.8, 4.86, 21.29], [-1.4, 0.52, 21.9], [-13.99, -3.79, 22.54], [-15.41, -1.93, 23.16], [-13.99, -0.07, 23.79], [-4.2, 1.81, 24.43], [-2.8, 3.66, 25.03], [-12.57, -0.67, 25.66], [-13.95, -5.03, 26.27], [-15.34, -3.18, 26.81], [-13.96, -1.33, 27.51], [-4.2, 0.55, 28.02], [-2.7, 2.34, 28.7], [-12.64, -1.92, 29.46], [-5.92, 0.3, 29.56], [-1.82, 1.38, 30.67], [-14.22, -3.13, 30.64], [-9.77, -0.88, 6.98], [-14.38, 0.84, 8.17], [-12.67, -3.27, 7.99], [-11.2, -1.53, 8.77], [-12.5, 0.42, 9.55], [-11.08, 2.34, 9.99], [-9.79, -2.08, 10.68], [-8.42, -0.21, 11.3], [-12.59, -4.52, 11.92], [-11.19, -2.66, 12.56], [-7.01, -0.8, 13.18], [-11.19, 1.06, 13.81], [-9.79, -3.25, 14.45], [-8.39, -1.4, 15.05], [-15.36, 0.47, 15.68], [-11.19, -3.86, 16.3], [-6.99, -2.01, 16.9], [-11.19, -0.13, 17.55], [-12.61, 1.73, 18.17], [-8.39, -2.6, 18.8], [-9.79, -0.72, 19.44], [-13.99, 1.13, 20.04], [-12.57, -3.19, 20.67], [-11.19, -1.33, 21.29], [-12.59, 0.52, 21.9], [-11.19, 2.4, 22.54], [-9.81, -1.93, 23.16], [-8.39, -0.07, 23.79], [-12.59, -4.38, 24.43], [-11.19, -2.53, 25.03], [-6.97, -0.67, 25.66], [-11.15, 1.19, 26.35], [-9.75, -3.08, 26.88], [-8.4, -1.2, 27.59], [-15.23, 0.64, 28.05], [-11.06, -3.7, 28.81], [-7.03, -1.78, 29.55], [-14.12, -5.83, 29.54], [-9.98, -4.32, 30.82], [-8.32, -2.72, 31.31], [-10.18, -3.85, 60.23], [-6.41, -2.22, 60.22], [-10.75, -1.66, 59.07], [-7.67, -0.33, 59.08], [-13.39, -1.01, 59.1], [-14.31, 1.01, 59.05], [-8.23, -3.19, 58.54], [-9.85, 0.48, 57.99], [-11.93, -4.23, 57.04], [-13.11, -1.67, 56.58], [-9.44, -0.47, 56.02], [-8.52, -2.49, 56.04], [-12.79, 1.56, 55.31], [-8.73, 3.35, 55.31], [-11.34, -0.58, 54.9], [-8.11, 0.87, 54.88], [-10.21, -3.77, 52.77], [-6.44, -2.13, 52.75], [-10.82, -1.28, 52.35], [-7.89, 0.0, 52.34], [-13.41, -0.93, 51.59], [-11.54, -5.1, 51.57], [-8.23, -3.22, 51.18], [-9.85, 0.48, 50.7], [-11.96, -4.17, 49.6], [-13.12, -1.67, 49.12], [-9.45, -0.46, 48.72], [-8.52, -2.48, 48.71], [-12.79, 1.56, 47.95], [-8.73, 3.35, 47.95], [-11.34, -0.58, 47.55], [-8.11, 0.87, 47.53], [-10.21, -3.77, 45.41], [-6.44, -2.13, 45.4], [-10.82, -1.28, 44.99], [-7.89, 0.0, 44.99], [-13.41, -0.93, 44.23], [-11.54, -5.1, 44.22], [-8.23, -3.22, 43.83], [-9.85, 0.48, 43.35], [-11.96, -4.17, 42.24], [-13.12, -1.67, 41.76], [-9.45, -0.46, 41.37], [-8.52, -2.48, 41.36], [-12.79, 1.56, 40.6], [-8.73, 3.35, 40.6], [-11.34, -0.58, 40.2], [-8.11, 0.87, 40.18], [-10.21, -3.77, 38.06], [-6.44, -2.13, 38.04], [-10.82, -1.28, 37.64], [-7.89, 0.0, 37.63], [-13.42, -0.91, 36.86], [-11.55, -5.07, 36.89], [-8.14, -3.38, 36.41], [-9.85, 0.32, 35.9], [-11.86, -3.95, 34.99], [-13.29, -1.55, 34.35], [-9.51, -0.68, 33.91], [-8.47, -2.7, 33.83], [-12.77, 1.18, 33.49], [-8.64, 2.97, 33.6], [-11.36, -0.9, 32.67], [-8.24, 0.65, 32.59], [-3.18, -0.75, 60.23], [-13.4, -5.31, 60.22], [-3.76, 1.43, 59.07], [-14.66, -3.42, 59.08], [-6.4, 2.08, 59.1], [-7.32, 4.11, 59.05], [-1.24, -0.1, 58.54], [-2.86, 3.57, 57.99], [-4.94, -1.14, 57.04], [-6.12, 1.42, 56.58], [-2.45, 2.63, 56.02], [-1.52, 0.6, 56.04], [-5.8, 4.65, 55.31], [-15.72, 0.25, 55.31], [-4.34, 2.52, 54.9], [-15.1, -2.23, 54.88], [-3.22, -0.67, 52.77], [-13.43, -5.22, 52.75], [-3.83, 1.81, 52.35], [-14.88, -3.09, 52.34], [-6.42, 2.17, 51.59], [-4.55, -2.01, 51.57], [-1.24, -0.13, 51.18], [-2.86, 3.57, 50.7], [-4.97, -1.07, 49.6], [-6.13, 1.42, 49.12], [-2.45, 2.63, 48.72], [-1.52, 0.61, 48.71], [-5.8, 4.65, 47.95], [-15.72, 0.25, 47.95], [-4.34, 2.52, 47.55], [-15.1, -2.23, 47.53], [-3.22, -0.67, 45.41], [-13.43, -5.22, 45.4], [-3.83, 1.81, 44.99], [-14.88, -3.09, 44.99], [-6.42, 2.17, 44.23], [-4.55, -2.01, 44.22], [-1.24, -0.13, 43.83], [-2.86, 3.57, 43.35], [-4.97, -1.07, 42.24], [-6.13, 1.42, 41.76], [-2.45, 2.63, 41.37], [-1.52, 0.61, 41.36], [-5.8, 4.65, 40.6], [-15.72, 0.25, 40.6], [-4.34, 2.52, 40.2], [-15.1, -2.23, 40.18], [-3.22, -0.67, 38.06], [-13.43, -5.22, 38.04], [-3.83, 1.81, 37.64], [-14.88, -3.09, 37.63], [-6.41, 2.16, 36.88], [-7.35, 4.17, 36.88], [-1.27, -0.05, 36.43], [-2.85, 3.64, 35.99], [-4.99, -1.12, 34.88], [-6.5, 1.18, 34.46], [-2.49, 2.75, 33.97], [-1.43, 0.77, 33.99], [-5.51, 4.68, 33.64], [-15.59, 0.29, 33.65], [-4.51, 2.4, 33.02], [-15.26, -2.02, 32.68]], "largest_force_eV_per_A": 0.041}, "notes_on_the_results": {"warnings": ["In the joined cell, through much of the slab of Ag₃PSe₄, some distances between neighbours have changed by about 0.3 Å beyond any strain, so it may no longer have the structure that is named."]}, "run_times": ["structure search with the learned potential PET-MAD and D3 (248 atoms): 399 s on 16 vCPUs (Intel Xeon).", "r²SCAN+rVV10 potentials and edges of a bulk crystal in our DFT code, 2 runs (8 to 16 atoms): 7 to 12 s each on 16 vCPUs (AMD EPYC).", "HSE06 band edges of a bulk crystal in our DFT code, 2 runs (8 to 16 atoms): 14 to 16 s each on 16 vCPUs (AMD EPYC).", "r²SCAN+rVV10 relaxation of a slab in our DFT code, 2 runs (248 atoms): 517 to 608 s each on 60 vCPUs (Intel Xeon).", "r²SCAN+rVV10 single point of a slab in our DFT code, 2 runs (248 atoms): 280 to 441 s each on 60 vCPUs (AMD EPYC, Intel Xeon).", "r²SCAN+rVV10 relaxation of a slab in our DFT code, 3 runs (120 to 128 atoms): 247 to 496 s each on 16 vCPUs (AMD EPYC, Intel Xeon).", "r²SCAN+rVV10 single point of a slab in our DFT code, 3 runs (120 to 128 atoms): 216 to 251 s each on 16 vCPUs (AMD EPYC)."]}